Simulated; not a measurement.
{"material": "Pmc2₁ AlInN₂(100) [wurtzite (11-20)] on I4₁/amd LuVO₄(110)", "family": "junctions of semiconductors and insulators", "design": {"substrate": "LuVO4", "film": "AlInN2", "fit": 1}, "method": "One abrupt interface between two stoichiometric slabs in vacuum, at 0 K, with the film strained to the substrate. Indices are on the axes of each space group's standard setting. Each crystal was relaxed beforehand in r²SCAN+rVV10 in VASP. The learned potential PET-MAD ranked its faces and endings, and with D3 chose the arrangement, and but for magnetic metals and some other magnets set the film's thinning and inner displacements and each slab's far face, which DFT holds as they are. r²SCAN+rVV10 in our DFT code (PAW, 480 eV, dipole correction) relaxed up to 6 Å on each side of the interface, and the same atoms of each slab alone, for up to three pairs of endings. The values are those of the pair with the highest work of separation less the cost of its two cuts, which is the potential's less what the bare slabs gain in DFT. Band edges are those of the unstrained bulk crystals in HSE06, plus any spin–orbit shift from r²SCAN in VASP, lined up by the atoms' potentials in each slab's middle, and followed to the interface along any field there.", "check_against_measurements": {"summary": "The valence offsets were compared with published measurements on 103 pairs, whatever face was measured, and the conduction offsets on 40, many of them derived from measured gaps. They were 0.91 and 0.93 eV off (root mean square). Half of the valence offsets were within 0.38 eV, but 19 missed by over 1 eV, and the worst by 3.9 eV. Sorted afterwards, those with a face that is said to be made neutral by a partly filled plane, or with a warning of a field, did no better than predicting no change, and those with a gap of over 6 eV were about 1.2 eV off. The work and the dipole are unchecked. About a fifth of the library was added after this comparison: most of its magnets, ordered alloys and semimetals, every crystal of over 24 atoms, and those with Pr, Nd or a noble gas.", "properties": {"valence offset": {"bar": "missed, with a mean error in a change of 0.92 eV, against a bar of 0.35 and 1.76 for predicting no change", "least_change_taken_as_resolved": "0.95 eV"}, "conduction offset": {"bar": "missed, with a mean error in a change of 0.70 eV, against a bar of 0.35 and 1.42 for predicting no change", "least_change_taken_as_resolved": "0.95 eV"}}}, "known_limit": "Where our DFT code holds a lanthanide's 4f shell in the core, it uses pslibrary's PAW files with an added f projector. That projector was set by agreement with VASP, so a repeat in VASP isn't wholly independent.", "warnings": ["Under this face, AlInN₂'s ordered cell has planes with unlike shares of In and Al, where a random alloy's are alike. So its bare levels and the values belong to this ordering and ending, and needn't be the alloy's.", "The 4f electrons of Lu are held in the core, as for a trivalent atom, by pslibrary's PAW files with an added f projector that was set by agreement with VASP.", "AlInN₂ is a small ordered cell, which stands for a crystal whose mixed atoms are usually disordered. Its gap and band edges may differ from a random one's by a few tenths of an eV.", "Nothing tests how far the two crystals would react in time, or whether this interface could be grown. Other faces, endings or oxygen contents can give very different values."], "caution": "Some of these results are doubtful; see the notes after them.", "substrate": {"formula": "LuVO4", "space_group": "I4_1/amd", "lattice_lengths_A": [6.945, 6.945, 6.195], "face": "(110)", "cells_in_the_ending": 1, "outer_planes_before_relaxing": "O₂, LuV at 0.9 Å, O₂ at 1.9 Å, O₂ at 2.5 Å", "on_the_relaxed_bare_face": "each element's outermost atom lies at a depth of 0.0 Å for O, 0.9 Å for V and 1.1 Å for Lu", "hse06_gap_eV": 4.42, "r2scan_rvv10_gap_without_spin_orbit_coupling_eV": 3.26, "spin_orbit_coupling_included": true, "bare_ionisation_energy_eV": 8.89, "bare_electron_affinity_eV": 4.47}, "film": {"formula": "AlInN2", "space_group": "Pmc2_1", "lattice_lengths_A": [3.288, 5.762, 5.368], "face": "(100)", "cells_in_the_ending": 1, "outer_planes_before_relaxing": "Al₂N₂, In₂N₂ at 1.6 Å", "on_the_relaxed_bare_face": "each element's outermost atom lies at a depth of 0.0 Å for N, 0.3 Å for Al and 1.6 Å for In", "note": "The lattice lengths are the unstrained crystal's, and the bare levels the strained film's.", "hse06_gap_eV": 2.51, "r2scan_rvv10_gap_without_spin_orbit_coupling_eV": 1.75, "spin_orbit_coupling_included": true, "bare_ionisation_energy_eV": 6.83, "bare_electron_affinity_eV": 4.31}, "fit": "2 cells of AlInN₂(100) on 2 of LuVO₄(110), with [010] along [1-1-1], in 60.8 Å² and 192 atoms; the film is strained by +3.3% and −4.8% in the plane and +0.6% along its normal", "values": {"valence_offset_eV": 2.74, "conduction_offset_eV": 0.84, "work_of_separation_J_per_m2": 1.78, "shortest_distance_across_A": 1.78, "interface_dipole_eV": 0.68, "alignment": "staggered (type II), with the lower conduction edge in LuVO₄ and the higher valence edge in AlInN₂"}, "standard_errors": {}, "definitions": {"valence_offset_eV": "The film's valence edge less the substrate's.", "conduction_offset_eV": "The film's conduction edge less the substrate's.", "work_of_separation_J_per_m2": "The energy to part the interface into two relaxed slabs, with the film still strained.", "shortest_distance_across_A": "The shortest distance between an atom of the substrate and one of the film.", "interface_dipole_eV": "How far joining raises the film's levels against the substrate's, from where a common vacuum level puts them."}, "search": ["the learned potential PET-MAD, with D3's dispersion, relaxed 32 placings of 2 pairs of endings, and has a work of separation of 1.78 J/m² for this one", "LuVO₄ ends, before relaxing and in one cell of its face, in O₂, LuV at 0.9 Å, O₂ at 1.9 Å, O₂ at 2.5 Å", "AlInN₂ ends, before relaxing and in one cell of its face, in Al₂N₂, In₂N₂ at 1.6 Å", "AlInN₂'s indices are on its ordered cell's axes, and its (100) is the (11-20) face of its parent wurtzite"], "other_endings": ["in the same DFT with AlInN₂ ending in In₂N₂, Al₂N₂ at 1.6 Å, which ranks 1.00 J/m² behind: valence offset +2.56 eV, conduction offset +0.65 eV, dipole −0.69 eV and work of separation 0.78 J/m², with a bare ionisation energy of 5.64 eV for AlInN₂ and N–V nearest across (its joined cell's furthest atom, of O, moved 1.20 Å)"], "bonding": "shortest distance across 1.78 Å (Al–O, the film's atom first); contacts within 1.17 times their covalent radii and 0.7 Å of both atoms' shortest: Al–O 6.6 per nm² at 1.78–1.88 Å, N–V 1.6 per nm² at 2.16 Å, N–Lu 4.9 per nm² at 2.44–2.75 Å", "structure": {"cell_A": [[5.806, 0.0, 0.0], [0.803, 10.479, 0.0], [0.0, 0.0, 51.84]], "symbols": "O O Lu V O O O O Lu V O O O O Lu V O O O O Lu V O O O O Lu V O O O O Lu V O O O O Lu V O O O O Lu V O O O O Lu V O O O O Lu V O O O O Lu V O O O O Lu V O O O O Lu V O O O O Lu V O O O O Lu V O O O O Lu V O O In In N N Al Al N N In In N N Al Al N N In In N N Al Al N N In In N N Al Al N N In In N N Al Al N N In In N N Al Al N N In In N N Al Al N N In In N N Al Al N N In In N N Al Al N N In In N N Al Al N N In In N N Al Al N N In In N N Al Al N N", "substrate_atoms": 96, "positions_from_the_learned_potential_A": [[4.49, 1.16, 6.59], [4.63, 4.08, 6.59], [2.9, 0.0, 7.7], [4.56, 2.62, 7.45], [3.13, 2.28, 8.41], [5.97, 2.97, 8.42], [1.38, 0.42, 9.16], [1.92, 4.82, 9.17], [1.65, 2.62, 10.02], [0.8, 10.48, 10.07], [5.61, 1.4, 11.0], [3.51, 3.83, 10.99], [0.6, 3.83, 11.62], [2.7, 1.41, 11.61], [4.56, 2.62, 12.54], [2.9, -0.0, 12.54], [4.84, 4.81, 13.47], [4.27, 0.43, 13.47], [3.02, 3.05, 14.07], [0.28, 2.19, 14.07], [0.0, 0.0, 15.0], [1.65, 2.62, 15.0], [1.45, 4.04, 15.93], [1.85, 1.2, 15.93], [4.75, 1.2, 16.53], [4.36, 4.04, 16.53], [2.9, 0.0, 17.46], [4.56, 2.62, 17.46], [3.19, 2.19, 18.38], [5.92, 3.05, 18.38], [1.37, 0.43, 18.98], [1.94, 4.81, 18.98], [1.65, 2.62, 19.91], [0.0, 0.0, 19.91], [5.61, 1.4, 20.87], [3.53, 3.82, 20.82], [0.68, 3.86, 21.49], [2.77, 1.4, 21.49], [4.48, 2.61, 22.41], [3.76, 10.47, 22.46], [4.83, 4.63, 23.28], [4.26, 0.39, 23.48], [2.66, 3.27, 24.05], [0.19, 2.11, 23.96], [0.88, 10.46, 24.97], [1.3, 2.81, 25.0], [0.39, 3.98, 25.9], [1.71, 1.38, 25.92], [1.99, 6.4, 6.59], [2.12, 9.32, 6.59], [6.21, 5.24, 7.7], [2.05, 7.86, 7.45], [0.63, 7.52, 8.41], [3.47, 8.21, 8.42], [4.69, 5.66, 9.16], [5.23, 10.06, 9.17], [4.96, 7.86, 10.02], [3.31, 5.24, 10.07], [3.11, 6.64, 11.0], [1.01, 9.07, 10.99], [3.91, 9.07, 11.62], [6.01, 6.65, 11.61], [2.05, 7.86, 12.54], [6.21, 5.24, 12.54], [2.34, 10.05, 13.47], [1.77, 5.67, 13.47], [6.32, 8.29, 14.07], [3.59, 7.43, 14.07], [3.3, 5.24, 15.0], [4.96, 7.86, 15.0], [4.76, 9.28, 15.93], [5.16, 6.44, 15.93], [2.25, 6.44, 16.53], [1.85, 9.28, 16.53], [0.4, 5.24, 17.46], [2.05, 7.86, 17.46], [0.69, 7.43, 18.38], [3.42, 8.29, 18.38], [4.67, 5.67, 18.98], [5.24, 10.05, 18.98], [4.96, 7.86, 19.91], [3.3, 5.24, 19.91], [3.12, 6.64, 20.85], [0.99, 9.05, 20.82], [3.93, 8.99, 21.58], [5.99, 6.64, 21.49], [2.03, 7.89, 22.29], [6.21, 5.24, 22.44], [2.36, 10.19, 23.32], [1.79, 5.77, 23.34], [1.01, 8.33, 24.08], [4.78, 6.85, 24.42], [3.34, 5.23, 24.9], [6.13, 7.32, 25.34], [5.97, 8.8, 26.24], [1.91, 6.57, 25.95], [6.08, 7.19, 45.2], [2.33, 9.76, 45.22], [6.11, 9.25, 45.25], [1.86, 1.33, 45.2], [5.25, 9.74, 43.66], [3.17, 7.11, 43.65], [4.47, 1.12, 43.67], [3.52, 8.96, 43.67], [5.99, 7.1, 41.98], [2.41, 9.73, 42.0], [6.09, 9.26, 41.99], [1.9, 1.42, 41.97], [5.25, 9.74, 40.34], [3.19, 7.16, 40.34], [4.48, 1.12, 40.34], [3.5, 9.01, 40.34], [6.0, 7.1, 38.69], [2.41, 9.75, 38.69], [6.1, 9.25, 38.69], [1.9, 1.44, 38.69], [5.25, 9.74, 37.03], [3.19, 7.16, 37.03], [4.48, 1.12, 37.03], [3.5, 9.01, 37.03], [6.0, 7.1, 35.38], [2.41, 9.75, 35.38], [6.1, 9.25, 35.38], [1.9, 1.44, 35.38], [5.25, 9.74, 33.72], [3.19, 7.16, 33.72], [4.48, 1.12, 33.72], [3.5, 9.01, 33.72], [6.0, 7.1, 32.07], [2.41, 9.75, 32.07], [6.1, 9.25, 32.07], [1.9, 1.44, 32.07], [5.21, 9.75, 30.49], [3.18, 7.14, 30.43], [4.52, 1.15, 30.38], [3.46, 9.01, 30.43], [5.97, 7.05, 28.71], [2.3, 9.74, 28.77], [6.03, 9.19, 28.93], [1.98, 1.44, 28.77], [4.99, 9.68, 27.44], [3.12, 7.22, 27.23], [4.58, 0.94, 26.94], [3.33, 9.01, 27.15], [5.67, 1.95, 45.2], [1.93, 4.52, 45.22], [5.71, 4.01, 45.25], [2.26, 6.57, 45.2], [4.85, 4.5, 43.66], [2.77, 1.87, 43.65], [4.87, 6.36, 43.67], [3.12, 3.73, 43.67], [5.59, 1.86, 41.98], [2.01, 4.49, 42.0], [5.69, 4.02, 41.99], [2.3, 6.66, 41.97], [4.85, 4.5, 40.34], [2.79, 1.92, 40.34], [4.88, 6.36, 40.34], [3.1, 3.77, 40.34], [5.59, 1.86, 38.69], [2.01, 4.51, 38.69], [5.7, 4.01, 38.69], [2.31, 6.68, 38.69], [4.85, 4.5, 37.03], [2.79, 1.92, 37.03], [4.88, 6.36, 37.03], [3.1, 3.77, 37.03], [5.59, 1.86, 35.38], [2.01, 4.51, 35.38], [5.7, 4.01, 35.38], [2.31, 6.68, 35.38], [4.85, 4.5, 33.72], [2.79, 1.92, 33.72], [4.88, 6.36, 33.72], [3.1, 3.77, 33.72], [5.59, 1.86, 32.07], [2.01, 4.51, 32.07], [5.7, 4.01, 32.07], [2.31, 6.68, 32.07], [4.87, 4.49, 30.42], [2.82, 1.92, 30.42], [4.88, 6.36, 30.4], [3.12, 3.78, 30.39], [5.66, 1.81, 28.63], [2.12, 4.45, 28.61], [5.79, 3.98, 28.82], [2.27, 6.61, 28.82], [4.99, 4.47, 27.22], [3.0, 1.86, 27.16], [4.81, 6.32, 26.96], [3.28, 3.73, 26.89]], "relaxed_positions_A": [[4.49, 1.16, 6.59], [4.63, 4.08, 6.59], [2.9, 0.0, 7.7], [4.56, 2.62, 7.45], [3.13, 2.28, 8.41], [5.97, 2.97, 8.42], [1.38, 0.42, 9.16], [1.92, 4.82, 9.17], [1.65, 2.62, 10.02], [0.8, 10.48, 10.07], [5.61, 1.4, 11.0], [3.51, 3.83, 10.99], [0.6, 3.83, 11.62], [2.7, 1.41, 11.61], [4.56, 2.62, 12.54], [2.9, 0.0, 12.54], [4.84, 4.81, 13.47], [4.27, 0.43, 13.47], [3.02, 3.05, 14.07], [0.28, 2.19, 14.07], [0.0, 0.0, 15.0], [1.65, 2.62, 15.0], [1.45, 4.04, 15.93], [1.85, 1.2, 15.93], [4.75, 1.2, 16.53], [4.36, 4.04, 16.53], [2.9, 0.0, 17.46], [4.56, 2.62, 17.46], [3.19, 2.19, 18.38], [5.92, 3.05, 18.38], [1.37, 0.43, 18.98], [1.94, 4.81, 18.98], [1.65, 2.62, 19.91], [0.0, 0.0, 19.91], [5.61, 1.41, 20.85], [3.51, 3.81, 20.81], [0.67, 3.88, 21.42], [2.75, 1.4, 21.46], [4.45, 2.6, 22.4], [3.76, 10.45, 22.41], [4.84, 4.59, 23.24], [4.26, 0.38, 23.42], [2.69, 3.26, 23.93], [0.21, 2.07, 23.84], [0.88, 10.43, 24.89], [1.32, 2.78, 24.88], [0.45, 3.96, 25.78], [1.74, 1.37, 25.8], [1.99, 6.4, 6.59], [2.12, 9.32, 6.59], [6.21, 5.24, 7.7], [2.05, 7.86, 7.45], [0.63, 7.52, 8.41], [3.47, 8.21, 8.42], [4.69, 5.66, 9.16], [5.23, 10.06, 9.17], [4.96, 7.86, 10.02], [3.31, 5.24, 10.07], [3.11, 6.64, 11.0], [1.01, 9.07, 10.99], [3.91, 9.07, 11.62], [6.01, 6.65, 11.61], [2.05, 7.86, 12.54], [6.21, 5.24, 12.54], [2.34, 10.05, 13.47], [1.77, 5.67, 13.47], [6.32, 8.29, 14.07], [3.59, 7.43, 14.07], [3.3, 5.24, 15.0], [4.96, 7.86, 15.0], [4.76, 9.28, 15.93], [5.16, 6.44, 15.93], [2.25, 6.44, 16.53], [1.85, 9.28, 16.53], [0.4, 5.24, 17.46], [2.05, 7.86, 17.46], [0.69, 7.43, 18.38], [3.42, 8.29, 18.38], [4.67, 5.67, 18.98], [5.24, 10.05, 18.98], [4.96, 7.86, 19.91], [3.3, 5.24, 19.91], [3.12, 6.65, 20.83], [0.98, 9.04, 20.82], [3.92, 8.99, 21.51], [5.98, 6.64, 21.44], [2.03, 7.9, 22.28], [6.2, 5.24, 22.38], [2.38, 10.12, 23.28], [1.79, 5.77, 23.25], [0.91, 8.34, 23.98], [4.71, 6.86, 24.29], [3.32, 5.22, 24.8], [6.05, 7.29, 25.28], [5.97, 8.79, 26.15], [1.9, 6.57, 25.83], [6.11, 7.21, 45.08], [2.36, 9.78, 45.11], [6.14, 9.27, 45.14], [1.89, 1.35, 45.09], [5.29, 9.75, 43.55], [3.2, 7.12, 43.54], [4.5, 1.14, 43.56], [3.55, 8.98, 43.56], [6.02, 7.12, 41.87], [2.44, 9.75, 41.89], [6.12, 9.27, 41.88], [1.93, 1.44, 41.86], [5.28, 9.75, 40.23], [3.22, 7.17, 40.23], [4.51, 1.14, 40.23], [3.53, 9.03, 40.23], [6.03, 7.11, 38.57], [2.44, 9.77, 38.57], [6.13, 9.26, 38.57], [1.94, 1.46, 38.57], [5.28, 9.75, 36.92], [3.22, 7.17, 36.92], [4.51, 1.14, 36.92], [3.53, 9.03, 36.92], [6.03, 7.11, 35.26], [2.44, 9.77, 35.26], [6.13, 9.26, 35.26], [1.94, 1.46, 35.26], [5.28, 9.75, 33.61], [3.22, 7.17, 33.61], [4.51, 1.14, 33.61], [3.53, 9.03, 33.61], [6.03, 7.11, 31.95], [2.44, 9.77, 31.96], [6.13, 9.26, 31.95], [1.94, 1.46, 31.95], [5.24, 9.77, 30.38], [3.21, 7.15, 30.31], [4.56, 1.16, 30.25], [3.5, 9.02, 30.3], [6.0, 7.06, 28.59], [2.32, 9.76, 28.65], [6.05, 9.2, 28.82], [2.02, 1.46, 28.64], [5.0, 9.69, 27.34], [3.12, 7.23, 27.1], [4.62, 0.94, 26.8], [3.34, 9.02, 27.01], [5.7, 1.97, 45.08], [1.96, 4.54, 45.11], [5.74, 4.03, 45.14], [2.29, 6.59, 45.09], [4.88, 4.51, 43.55], [2.8, 1.88, 43.54], [4.9, 6.38, 43.56], [3.15, 3.74, 43.56], [5.62, 1.88, 41.87], [2.04, 4.51, 41.89], [5.72, 4.03, 41.88], [2.33, 6.68, 41.86], [4.88, 4.51, 40.23], [2.82, 1.93, 40.23], [4.91, 6.38, 40.23], [3.13, 3.79, 40.23], [5.62, 1.87, 38.57], [2.04, 4.53, 38.57], [5.73, 4.02, 38.57], [2.34, 6.7, 38.57], [4.88, 4.51, 36.92], [2.82, 1.93, 36.92], [4.91, 6.38, 36.92], [3.13, 3.79, 36.92], [5.62, 1.87, 35.26], [2.04, 4.53, 35.26], [5.73, 4.02, 35.26], [2.34, 6.7, 35.26], [4.88, 4.51, 33.61], [2.82, 1.93, 33.61], [4.91, 6.38, 33.61], [3.13, 3.79, 33.61], [5.62, 1.87, 31.95], [2.04, 4.53, 31.96], [5.73, 4.02, 31.95], [2.34, 6.7, 31.95], [4.9, 4.5, 30.31], [2.86, 1.93, 30.3], [4.91, 6.37, 30.28], [3.15, 3.79, 30.27], [5.68, 1.83, 28.5], [2.16, 4.45, 28.49], [5.81, 4.0, 28.69], [2.31, 6.62, 28.7], [5.03, 4.47, 27.09], [3.04, 1.87, 27.03], [4.85, 6.34, 26.8], [3.32, 3.75, 26.74]], "largest_force_eV_per_A": 0.059}, "notes_on_the_results": {"warnings": ["The joined cell has rearranged, moving an atom of O in LuVO₄ by 2.6 Å, and another search could end elsewhere."]}, "run_times": ["structure search with the learned potential PET-MAD and D3 (192 atoms): 692 s on 16 vCPUs (AMD EPYC).", "r²SCAN+rVV10 potentials and edges of a bulk crystal in our DFT code (12 atoms): 6 s on 16 vCPUs (AMD EPYC).", "HSE06 band edges of a bulk crystal in our DFT code (12 atoms): 53 s on 16 vCPUs (AMD EPYC).", "r²SCAN+rVV10 potentials and edges of a bulk crystal in our DFT code (8 atoms): 5 s on 16 vCPUs (AMD EPYC).", "HSE06 band edges of a bulk crystal in our DFT code (8 atoms): 9 s on 16 vCPUs (AMD EPYC).", "r²SCAN+rVV10 relaxation of a slab in our DFT code, 5 runs (96 to 192 atoms): 648 to 12,124 s each on 16 vCPUs (Intel Xeon).", "r²SCAN+rVV10 single point of a slab in our DFT code, 3 runs (96 to 192 atoms): 204 to 3,210 s each on 16 vCPUs (Intel Xeon).", "r²SCAN+rVV10 relaxation of a slab in our DFT code, 2 runs (96 atoms): 73 to 118 s each on 16 vCPUs (Intel Xeon).", "r²SCAN+rVV10 single point of a slab in our DFT code, 2 runs (96 atoms): 23 to 32 s each on 16 vCPUs (AMD EPYC, Intel Xeon)."]}